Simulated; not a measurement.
{"series": "Adsorption of ammonia and the methylamines on bare α-MoO₃(010)", "what_changes": "the number of methyl groups", "about": "These values are gathered from the members' own records, and the series may have further members that aren't given here. A pair of members is compared in the methods that have both. The methods disagree on it if two put it in opposite orders, each by more than any stated margin, and it's otherwise too close to tell if one is within that margin. Signs are counted likewise. A percentage is null where the mean size is within the margin. Agreement between methods doesn't show that they're right.", "quantities": [{"quantity": "adsorption energy, in eV", "methods_and_checks": ["Plane-wave PAW DFT, with one adsorbate in a periodic slab's cell. A learned potential proposed the poses, r²SCAN+rVV10 relaxed the best, and the other functionals took its lowest structure, which they relaxed again on metals and left as it was elsewhere, so another form may be lower in them. Each value is for the lowest structure found in which the adsorbate stays whole, counted from the clean slab and the free adsorbate, and is negative for binding. A member that reacted in every start, or in effect in its lowest structure, is missing. Reactions weren't searched for and no barrier was calculated, so a member with no remark on a lower product may be only metastable too. Members can also differ in their cell, as each one's coverage shows, and unlike surfaces in their slab's thickness and in how fully they're ended."], "members": [{"member": "NH3", "note": "0.8 per nm²; no bond to the surface", "r²SCAN+rVV10": -0.38, "rev-vdW-DF2": -0.28, "RPBE-D3": -0.28, "HSE06-D3": -0.31, "ωB97M-V": -0.37}, {"member": "HNMe2", "note": "0.8 per nm²; no bond to the surface; its own record has a doubt", "r²SCAN+rVV10": -0.45, "rev-vdW-DF2": -0.46, "RPBE-D3": -0.41, "HSE06-D3": -0.18}, {"member": "NMe3", "note": "0.8 per nm²; no bond to the surface; its own record has a doubt", "r²SCAN+rVV10": -0.55, "rev-vdW-DF2": -0.59, "RPBE-D3": -0.51, "HSE06-D3": -0.26}], "agreement": {"margin": 0.05, "all methods": {"on_each_member's_sign": {"agree": 3, "disagree": 0}, "on_each_pair's_order": {"agree": 1, "disagree": 1, "too_close_to_tell": 1}}, "rev-vdW-DF2 against r²SCAN+rVV10": {"on_each_member's_sign": {"agree": 3, "disagree": 0}, "on_each_pair's_order": {"agree": 3, "disagree": 0}, "mean_difference": 0.0167, "mean_absolute_difference_as_percent_of_the_mean_size": 10.9, "mean_absolute_difference_in_changes_between_members_as_percent_of_their_mean_size": 82.4}, "RPBE-D3 against r²SCAN+rVV10": {"on_each_member's_sign": {"agree": 3, "disagree": 0}, "on_each_pair's_order": {"agree": 3, "disagree": 0}, "mean_difference": 0.06, "mean_absolute_difference_as_percent_of_the_mean_size": 13.0, "mean_absolute_difference_in_changes_between_members_as_percent_of_their_mean_size": 35.3}, "HSE06-D3 against r²SCAN+rVV10": {"on_each_member's_sign": {"agree": 3, "disagree": 0}, "on_each_pair's_order": {"agree": 1, "disagree": 1, "too_close_to_tell": 1}, "mean_difference": 0.21, "mean_absolute_difference_as_percent_of_the_mean_size": 45.7, "mean_absolute_difference_in_changes_between_members_as_percent_of_their_mean_size": 129.4}}}]}